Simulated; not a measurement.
{"formula": "NaMgIrH6", "space_group": "P-43m", "property": "effective masses", "method": {"name": "r²SCAN without spin–orbit coupling or phonons, as the bare bands' conductivity masses, averaged over each edge's carriers at 300 K", "program": "The DFT code and BoltzTraP2 26.3.1"}, "notes": ["The distance to the next band is the least at one k-point, among the states within 0.1 eV of the edge.", "Spin–orbit coupling on its heavy atoms can change the masses markedly.", "Coordinates of k are in the reciprocal axes of the conventional cell.", "The remaining notes are on the crystal's structure and ground state.", "The gap in r²SCAN is typically 20 to 30% too narrow, by our tests.", "With spin–orbit coupling a gap in r²SCAN is usually too narrow, so it needn't be nearer the real one than the gap without."], "caution": "Some of these results are doubtful; see the notes after them.", "structure": {"cell": {"a": 6.877}, "sites": [["Na", "1a", 0, 0, 0], ["Na", "3d", 0.5, 0, 0], ["Mg", "1b", 0.5, 0.5, 0.5], ["Mg", "3c", 0, 0.5, 0.5], ["Ir", "4e", 0.2673, 0.2673, 0.2673], ["H", "12i", 0.2594, 0.2594, 0.5063], ["H", "12i", 0.2637, 0.2637, 0.0252]], "relaxed_in": "r²SCAN", "starting_structure": "a guess, made by putting other elements into another crystal's structure, and relaxing or resizing it with learned potentials"}, "values": {"electron_mass_mₑ": 0.53, "electron_density_of_states_mass_mₑ": 1.2, "effective_density_of_conduction_states_at_300_K_per_cm3": 3.2e+19, "conduction_bottom_at": "Γ", "distance_to_the_next_conduction_band_eV": 0.0, "hole_mass_mₑ": 21, "hole_density_of_states_mass_mₑ": 31, "effective_density_of_valence_states_at_300_K_per_cm3": 4.2e+21, "valence_top_at": "near k = (0.5, 0.25, 0.25)", "distance_to_the_next_valence_band_eV": 0.0}, "ground_state": {"method": "r²SCAN", "program": "dft", "energy_above_hull_meV_per_atom": 0, "magnetic_order": "none"}, "notes_on_the_results": {"notes": ["Three bands meet at the conduction bottom, to within 5 meV.", "HSE06 puts the valence top at R, so the holes' masses may differ from these."], "on_the_method": {"known_error": "We have no test on bands as narrow as its holes', whose masses depend strongly on the functional, and whose real carriers often hop as small polarons."}}, "run_times": {"this_property": ["r²SCAN single point with band energies, 6 runs (36 atoms, 32 k-points): from 10 s (bands at 19 k-points) to 91 s (bands at 320 k-points) on 16 vCPUs, summing to 3.2 min.", "r²SCAN single point with band energies (36 atoms, 32 k-points, bands at 1 k-point): 16 s on 4 vCPUs (Intel Xeon).", "BoltzTraP2, band interpolation and Boltzmann transport (36 atoms, 17 bands, 212 irreducible k-points): 13 s on 4 vCPUs (AMD EPYC).", "Together these used 53 vCPU-minutes."]}}